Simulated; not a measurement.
{"material": "P-4m2 AlInAs₂(100) [zincblende (110)] on R-3m RbLuSe₂(10-14)", "family": "junctions of semiconductors and insulators", "design": {"substrate": "RbLuSe2", "film": "AlInAs2", "fit": 1}, "method": "One abrupt interface between two stoichiometric slabs in vacuum, at 0 K, with the film strained to the substrate. Indices are on the axes of each space group's standard setting. Each crystal was relaxed beforehand in r²SCAN+rVV10 in VASP. The learned potential PET-MAD ranked its faces and endings, and with D3 chose the arrangement, and but for magnetic metals and some other magnets set the film's thinning and inner displacements and each slab's far face, which DFT holds as they are. r²SCAN+rVV10 in our DFT code (PAW, 480 eV, dipole correction) relaxed up to 6 Å on each side of the interface, and the same atoms of each slab alone, for up to three pairs of endings. The values are those of the pair with the highest work of separation less the cost of its two cuts, which is the potential's less what the bare slabs gain in DFT. Band edges are those of the unstrained bulk crystals in HSE06, plus any spin–orbit shift from r²SCAN in VASP, lined up by the atoms' potentials in each slab's middle, and followed to the interface along any field there.", "check_against_measurements": {"summary": "The valence offsets were compared with published measurements on 103 pairs, whatever face was measured, and the conduction offsets on 40, many of them derived from measured gaps. They were 0.91 and 0.93 eV off (root mean square). Half of the valence offsets were within 0.38 eV, but 19 missed by over 1 eV, and the worst by 3.9 eV. Sorted afterwards, those with a face that is said to be made neutral by a partly filled plane, or with a warning of a field, did no better than predicting no change, and those with a gap of over 6 eV were about 1.2 eV off. The work and the dipole are unchecked. About a fifth of the library was added after this comparison: most of its magnets, ordered alloys and semimetals, every crystal of over 24 atoms, and those with Pr, Nd or a noble gas.", "properties": {"valence offset": {"bar": "missed, with a mean error in a change of 0.92 eV, against a bar of 0.35 and 1.76 for predicting no change", "least_change_taken_as_resolved": "0.95 eV"}, "conduction offset": {"bar": "missed, with a mean error in a change of 0.70 eV, against a bar of 0.35 and 1.42 for predicting no change", "least_change_taken_as_resolved": "0.95 eV"}}}, "known_limit": "Where our DFT code holds a lanthanide's 4f shell in the core, it uses pslibrary's PAW files with an added f projector. That projector was set by agreement with VASP, so a repeat in VASP isn't wholly independent.", "warnings": ["Under this face, AlInAs₂'s ordered cell has planes with unlike shares of In and Al, where a random alloy's are alike. So its bare levels and the values belong to this ordering and ending, and needn't be the alloy's.", "The 4f electrons of Lu are held in the core, as for a trivalent atom, by pslibrary's PAW files with an added f projector that was set by agreement with VASP.", "AlInAs₂ is a small ordered cell, which stands for a crystal whose mixed atoms are usually disordered. Its gap and band edges may differ from a random one's by a few tenths of an eV.", "Nothing tests how far the two crystals would react in time, or whether this interface could be grown. Other faces, endings or oxygen contents can give very different values."], "caution": "Some of these results are doubtful; see the notes after them.", "substrate": {"formula": "RbLuSe2", "space_group": "R-3m", "lattice_lengths_A": [4.111, 4.111, 23.668], "face": "(10-14)", "cells_in_the_ending": 1, "outer_planes_before_relaxing": "RbLuSe, Se at 0.5 Å", "on_the_relaxed_bare_face": "each element's outermost atom lies at a depth of 0.0 Å for Rb, 0.0 Å for Se and 0.6 Å for Lu", "hse06_gap_eV": 2.65, "r2scan_rvv10_gap_without_spin_orbit_coupling_eV": 2.34, "spin_orbit_coupling_included": true, "bare_ionisation_energy_eV": 4.75, "bare_electron_affinity_eV": 2.1}, "film": {"formula": "AlInAs2", "space_group": "P-4m2", "lattice_lengths_A": [4.14, 4.14, 5.898], "face": "(100)", "cells_in_the_ending": 1, "outer_planes_before_relaxing": "AlAs, InAs at 2.1 Å", "on_the_relaxed_bare_face": "each element's outermost atom lies at a depth of 0.0 Å for As, 0.8 Å for Al and 2.2 Å for In", "note": "The lattice lengths are the unstrained crystal's, and the bare levels the strained film's.", "hse06_gap_eV": 1.4, "r2scan_rvv10_gap_without_spin_orbit_coupling_eV": 1.22, "spin_orbit_coupling_included": true, "bare_ionisation_energy_eV": 5.49, "bare_electron_affinity_eV": 4.1}, "fit": "3 cells of AlInAs₂(100) on 2 of RbLuSe₂(10-14), with [010] along [1-210], in 75.7 Å² and 120 atoms; the film is strained by +4.1% and −0.7% in the plane and −1.5% along its normal", "values": {"valence_offset_eV": 0.5, "conduction_offset_eV": -0.75, "work_of_separation_J_per_m2": 0.65, "shortest_distance_across_A": 2.45, "interface_dipole_eV": 1.24, "alignment": "straddling (type I), with the lower conduction edge in AlInAs₂ and the higher valence edge in AlInAs₂"}, "standard_errors": {}, "definitions": {"valence_offset_eV": "The film's valence edge less the substrate's.", "conduction_offset_eV": "The film's conduction edge less the substrate's.", "work_of_separation_J_per_m2": "The energy to part the interface into two relaxed slabs, with the film still strained.", "shortest_distance_across_A": "The shortest distance between an atom of the substrate and one of the film.", "interface_dipole_eV": "How far joining raises the film's levels against the substrate's, from where a common vacuum level puts them."}, "search": ["the learned potential PET-MAD, with D3's dispersion, relaxed 32 placings of 2 pairs of endings, and has a work of separation of 0.69 J/m² for this one", "RbLuSe₂ ends, before relaxing and in one cell of its face, in RbLuSe, Se at 0.5 Å", "AlInAs₂ ends, before relaxing and in one cell of its face, in AlAs, InAs at 2.1 Å", "AlInAs₂'s indices are on its ordered cell's axes, and its (100) is the (110) face of its parent zincblende"], "other_endings": ["in the same DFT with AlInAs₂ ending in InAs, AlAs at 2.1 Å, which ranks 0.10 J/m² behind: valence offset +0.35 eV, conduction offset −0.91 eV, dipole +1.00 eV and work of separation 0.55 J/m², with a bare ionisation energy of 5.40 eV for AlInAs₂ and In–Se nearest across (its joined cell's furthest atom, of Rb, moved 0.69 Å)"], "bonding": "shortest distance across 2.45 Å (Al–Se, the film's atom first); contacts within 1.17 times their covalent radii and 0.7 Å of both atoms' shortest: Al–Se 2.6 per nm² at 2.45–2.51 Å, As–Lu 2.6 per nm² at 2.87–2.90 Å, As–Rb 4.0 per nm² at 3.38–3.47 Å, Al–Rb 1.3 per nm² at 3.67 Å, In–Rb 1.3 per nm² at 3.84 Å", "structure": {"cell_A": [[4.111, 0.0, 0.0], [0.0, 18.415, 0.0], [0.0, 0.0, 56.0]], "symbols": "Se Rb Lu Se Se Rb Lu Se Se Rb Lu Se Se Rb Lu Se Se Rb Lu Se Se Rb Lu Se Se Rb Lu Se Se Rb Lu Se Se Rb Lu Se Se Rb Lu Se Se Rb Lu Se Se Rb Lu Se In As Al As In As Al As In As Al As In As Al As In As Al As In As Al As In As Al As In As Al As In As Al As In As Al As In As Al As In As Al As In As Al As In As Al As In As Al As In As Al As In As Al As In As Al As", "substrate_atoms": 48, "positions_from_the_learned_potential_A": [[0.0, 2.72, 7.58], [2.06, 18.36, 7.56], [2.06, 4.48, 8.1], [0.0, 6.46, 8.05], [2.06, 4.55, 10.79], [0.0, 1.83, 10.85], [4.11, 6.52, 10.87], [2.05, 8.41, 11.09], [4.11, 6.39, 13.72], [2.06, 3.7, 13.95], [2.06, 8.3, 13.95], [4.11, 1.02, 14.18], [2.06, 8.22, 16.77], [4.11, 5.54, 17.0], [4.11, 0.93, 17.0], [2.06, 2.85, 17.23], [4.11, 0.81, 19.93], [2.06, 7.5, 20.13], [2.05, 2.8, 20.14], [4.11, 4.75, 20.25], [2.06, 2.92, 22.98], [1.89, 18.1, 23.0], [4.11, 4.78, 23.07], [2.04, 6.81, 23.33], [0.0, 11.93, 7.58], [2.06, 9.16, 7.56], [2.06, 13.69, 8.1], [0.0, 15.67, 8.05], [2.06, 13.75, 10.79], [0.0, 11.04, 10.85], [4.11, 15.72, 10.87], [2.05, 17.62, 11.09], [4.11, 15.59, 13.72], [2.06, 12.91, 13.95], [2.06, 17.51, 13.95], [4.11, 10.22, 14.18], [2.06, 17.43, 16.77], [4.11, 14.74, 17.0], [4.11, 10.14, 17.0], [2.06, 12.06, 17.23], [4.11, 10.01, 19.73], [2.05, 16.44, 19.97], [2.05, 11.88, 19.99], [4.11, 13.84, 20.37], [2.05, 11.35, 22.64], [4.1, 9.26, 24.09], [4.1, 13.15, 23.13], [2.05, 14.91, 23.95], [4.08, 16.02, 47.77], [2.02, 2.35, 48.44], [2.03, 1.12, 46.31], [4.08, 18.14, 46.25], [4.08, 16.45, 44.18], [2.02, 2.5, 44.22], [2.02, 1.12, 42.17], [4.07, 18.14, 42.17], [4.07, 16.47, 40.13], [2.02, 2.53, 40.13], [2.02, 1.12, 38.09], [4.07, 18.14, 38.09], [4.07, 16.47, 36.05], [2.02, 2.53, 36.05], [2.02, 1.12, 34.01], [4.07, 18.14, 34.01], [4.07, 16.47, 31.97], [2.02, 2.53, 31.97], [2.02, 1.03, 30.06], [4.07, 18.11, 29.94], [4.07, 16.54, 27.82], [2.01, 2.54, 28.16], [1.97, 0.93, 26.42], [4.03, 18.23, 25.71], [4.08, 3.75, 47.77], [2.02, 8.48, 48.44], [2.03, 7.26, 46.31], [4.08, 5.86, 46.25], [4.08, 4.17, 44.18], [2.02, 8.64, 44.22], [2.02, 7.26, 42.17], [4.07, 5.86, 42.17], [4.07, 4.19, 40.13], [2.02, 8.67, 40.13], [2.02, 7.26, 38.09], [4.07, 5.86, 38.09], [4.07, 4.19, 36.05], [2.02, 8.67, 36.05], [2.02, 7.26, 34.01], [4.07, 5.86, 34.01], [4.07, 4.19, 31.97], [2.02, 8.67, 31.97], [2.01, 7.33, 29.84], [4.07, 5.93, 29.96], [4.07, 4.12, 28.09], [2.03, 8.59, 27.61], [2.04, 6.65, 25.84], [4.1, 5.36, 25.86], [4.08, 9.89, 47.77], [2.02, 14.62, 48.44], [2.03, 13.39, 46.31], [4.08, 12.0, 46.25], [4.08, 10.31, 44.18], [2.02, 14.78, 44.22], [2.02, 13.4, 42.17], [4.07, 12.0, 42.17], [4.07, 10.33, 40.13], [2.02, 14.81, 40.13], [2.02, 13.4, 38.09], [4.07, 12.0, 38.09], [4.07, 10.33, 36.05], [2.02, 14.81, 36.05], [2.02, 13.4, 34.01], [4.07, 12.0, 34.01], [4.07, 10.33, 31.97], [2.02, 14.81, 31.97], [2.01, 13.39, 29.92], [4.07, 11.94, 29.85], [4.08, 10.33, 27.72], [2.01, 14.94, 27.98], [2.04, 13.55, 25.99], [4.1, 12.2, 25.81]], "relaxed_positions_A": [[0.0, 2.72, 7.58], [2.06, 18.36, 7.56], [2.06, 4.48, 8.1], [0.0, 6.46, 8.05], [2.06, 4.55, 10.79], [0.0, 1.83, 10.85], [4.11, 6.52, 10.87], [2.05, 8.41, 11.09], [4.11, 6.39, 13.72], [2.06, 3.7, 13.95], [2.06, 8.3, 13.95], [4.11, 1.02, 14.18], [2.06, 8.22, 16.77], [4.11, 5.54, 17.0], [4.11, 0.93, 17.0], [2.06, 2.85, 17.23], [4.11, 0.84, 19.93], [2.05, 7.5, 20.11], [2.05, 2.81, 20.12], [4.11, 4.73, 20.27], [2.05, 2.92, 22.98], [1.91, 18.1, 22.96], [4.11, 4.76, 23.06], [2.04, 6.79, 23.32], [0.0, 11.93, 7.58], [2.06, 9.16, 7.56], [2.06, 13.69, 8.1], [0.0, 15.67, 8.05], [2.06, 13.75, 10.79], [0.0, 11.04, 10.85], [4.11, 15.72, 10.87], [2.05, 17.62, 11.09], [4.11, 15.59, 13.72], [2.06, 12.91, 13.95], [2.06, 17.51, 13.95], [4.11, 10.22, 14.18], [2.06, 17.43, 16.77], [4.11, 14.74, 17.0], [4.11, 10.14, 17.0], [2.06, 12.06, 17.23], [4.11, 10.03, 19.73], [2.06, 16.45, 19.95], [2.05, 11.88, 19.98], [4.11, 13.84, 20.37], [2.05, 11.41, 22.63], [4.1, 9.29, 24.03], [4.1, 13.19, 23.1], [2.05, 14.91, 23.98], [4.08, 16.04, 47.79], [2.03, 2.36, 48.46], [2.03, 1.13, 46.33], [4.08, 18.15, 46.27], [4.08, 16.47, 44.2], [2.03, 2.52, 44.24], [2.02, 1.14, 42.19], [4.08, 18.15, 42.19], [4.07, 16.48, 40.15], [2.02, 2.55, 40.15], [2.02, 1.14, 38.11], [4.08, 18.15, 38.11], [4.07, 16.48, 36.07], [2.02, 2.55, 36.07], [2.02, 1.14, 34.03], [4.08, 18.15, 34.03], [4.07, 16.48, 31.99], [2.02, 2.55, 31.99], [2.02, 1.05, 30.07], [4.08, 18.11, 29.95], [4.07, 16.56, 27.81], [2.01, 2.56, 28.16], [1.98, 0.95, 26.4], [4.04, 18.23, 25.7], [4.08, 3.76, 47.79], [2.03, 8.5, 48.46], [2.03, 7.27, 46.33], [4.08, 5.87, 46.27], [4.08, 4.19, 44.2], [2.03, 8.66, 44.24], [2.02, 7.27, 42.19], [4.08, 5.88, 42.19], [4.07, 4.21, 40.15], [2.02, 8.68, 40.15], [2.02, 7.27, 38.11], [4.08, 5.88, 38.11], [4.07, 4.21, 36.07], [2.02, 8.68, 36.07], [2.02, 7.27, 34.03], [4.08, 5.88, 34.03], [4.07, 4.21, 31.99], [2.02, 8.68, 31.99], [2.02, 7.34, 29.85], [4.07, 5.94, 29.98], [4.07, 4.14, 28.1], [2.03, 8.6, 27.61], [2.04, 6.65, 25.83], [4.09, 5.36, 25.86], [4.08, 9.9, 47.79], [2.03, 14.64, 48.46], [2.03, 13.41, 46.33], [4.08, 12.01, 46.27], [4.08, 10.33, 44.2], [2.03, 14.8, 44.24], [2.02, 13.41, 42.19], [4.08, 12.02, 42.19], [4.07, 10.34, 40.15], [2.02, 14.82, 40.15], [2.02, 13.41, 38.11], [4.08, 12.02, 38.11], [4.07, 10.34, 36.07], [2.02, 14.82, 36.07], [2.02, 13.41, 34.03], [4.08, 12.02, 34.03], [4.07, 10.34, 31.99], [2.02, 14.82, 31.99], [2.02, 13.41, 29.94], [4.08, 11.95, 29.87], [4.08, 10.34, 27.72], [2.02, 14.96, 27.99], [2.04, 13.54, 26.0], [4.09, 12.19, 25.82]], "largest_force_eV_per_A": 0.02}, "notes_on_the_results": {"warnings": ["The joined cell has rearranged, moving an atom of Rb in RbLuSe₂ by 1.9 Å, and another search could end elsewhere."]}, "run_times": ["structure search with the learned potential PET-MAD and D3 (120 atoms): 316 s on 16 vCPUs (AMD EPYC).", "r²SCAN+rVV10 potentials and edges of a bulk crystal in our DFT code (4 atoms): 6 s on 16 vCPUs (AMD EPYC).", "HSE06 band edges of a bulk crystal in our DFT code (4 atoms): 39 s on 16 vCPUs (AMD EPYC).", "r²SCAN+rVV10 potentials and edges of a bulk crystal in our DFT code (4 atoms): 4 s on 16 vCPUs (AMD EPYC).", "HSE06 band edges of a bulk crystal in our DFT code (4 atoms): 7 s on 16 vCPUs (AMD EPYC).", "r²SCAN+rVV10 relaxation of a slab in our DFT code, 3 runs (48 to 120 atoms): 222 to 7,531 s each on 16 vCPUs (Intel Xeon).", "r²SCAN+rVV10 single point of a slab in our DFT code, 3 runs (48 to 120 atoms): 163 to 1,878 s each on 16 vCPUs (Intel Xeon).", "r²SCAN+rVV10 relaxation of a slab in our DFT code, 2 runs (72 atoms): 46 to 127 s each on 16 vCPUs (AMD EPYC, Intel Xeon).", "r²SCAN+rVV10 single point of a slab in our DFT code, 2 runs (72 atoms): 74 to 154 s each on 16 vCPUs (Intel Xeon)."]}